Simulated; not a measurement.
{"material": "P4₂/mnm MgF₂(110) on Pnma TcP₃(100)", "family": "junctions of semiconductors and insulators", "design": {"substrate": "TcP3", "film": "MgF2", "fit": 1}, "method": "One abrupt interface between two stoichiometric slabs in vacuum, at 0 K, with the film strained to the substrate. Indices are on the axes of each space group's standard setting. Each crystal was relaxed beforehand in r²SCAN+rVV10 in VASP. The learned potential PET-MAD ranked its faces and endings, and with D3 chose the arrangement, and but for magnetic metals and some other magnets set the film's thinning and inner displacements and each slab's far face, which DFT holds as they are. r²SCAN+rVV10 in our DFT code (PAW, 480 eV, dipole correction) relaxed up to 6 Å on each side of the interface, and the same atoms of each slab alone, for up to three pairs of endings. The values are those of the pair with the highest work of separation less the cost of its two cuts, which is the potential's less what the bare slabs gain in DFT. Band edges are those of the unstrained bulk crystals in HSE06, plus any spin–orbit shift from r²SCAN in VASP, lined up by the atoms' potentials in each slab's middle, and followed to the interface along any field there.", "check_against_measurements": {"summary": "The valence offsets were compared with published measurements on 103 pairs, whatever face was measured, and the conduction offsets on 40, many of them derived from measured gaps. They were 0.91 and 0.93 eV off (root mean square). Half of the valence offsets were within 0.38 eV, but 19 missed by over 1 eV, and the worst by 3.9 eV. Sorted afterwards, those with a face that is said to be made neutral by a partly filled plane, or with a warning of a field, did no better than predicting no change, and those with a gap of over 6 eV were about 1.2 eV off. The work and the dipole are unchecked. About a fifth of the library was added after this comparison: most of its magnets, ordered alloys and semimetals, every crystal of over 24 atoms, and those with Pr, Nd or a noble gas.", "properties": {"valence offset": {"bar": "missed, with a mean error in a change of 0.92 eV, against a bar of 0.35 and 1.76 for predicting no change", "least_change_taken_as_resolved": "0.95 eV"}, "conduction offset": {"bar": "missed, with a mean error in a change of 0.70 eV, against a bar of 0.35 and 1.42 for predicting no change", "least_change_taken_as_resolved": "0.95 eV"}}}, "warnings": ["Nothing tests how far the two crystals would react in time, or whether this interface could be grown. Other faces, endings or oxygen contents can give very different values."], "substrate": {"formula": "TcP3", "space_group": "Pnma", "lattice_lengths_A": [15.343, 3.106, 5.129], "face": "(100)", "cells_in_the_ending": 1, "outer_planes_before_relaxing": "P, Tc at 0.9 Å, P at 1.4 Å, P at 3.0 Å", "on_the_relaxed_bare_face": "each element's outermost atom lies at a depth of 0.0 Å for P and 1.0 Å for Tc", "hse06_gap_eV": 0.95, "r2scan_rvv10_gap_without_spin_orbit_coupling_eV": 0.52, "spin_orbit_coupling_included": true, "bare_ionisation_energy_eV": 5.55, "bare_electron_affinity_eV": 4.6}, "film": {"formula": "MgF2", "space_group": "P4_2/mnm", "lattice_lengths_A": [4.586, 4.586, 3.027], "face": "(110)", "cells_in_the_ending": 1, "outer_planes_before_relaxing": "F, Mg₂F₂ at 1.3 Å, F at 2.6 Å", "on_the_relaxed_bare_face": "each element's outermost atom lies at a depth of 0.0 Å for F and 1.1 Å for Mg", "note": "The lattice lengths are the unstrained crystal's, and the bare levels the strained film's.", "hse06_gap_eV": 9.63, "r2scan_rvv10_gap_without_spin_orbit_coupling_eV": 8.14, "spin_orbit_coupling_included": false, "bare_ionisation_energy_eV": 11.4, "bare_electron_affinity_eV": 1.77}, "fit": "4 cells of MgF₂(110) on 5 of TcP₃(100), with [001] along [011], in 79.6 Å² and 264 atoms; the film is strained by +4.8% and −3.2% in the plane and +0.3% along its normal", "values": {"valence_offset_eV": -5.92, "conduction_offset_eV": 2.76, "work_of_separation_J_per_m2": 0.22, "shortest_distance_across_A": 2.44, "interface_dipole_eV": -0.07, "alignment": "straddling (type I), with the lower conduction edge in TcP₃ and the higher valence edge in TcP₃"}, "standard_errors": {}, "definitions": {"valence_offset_eV": "The film's valence edge less the substrate's.", "conduction_offset_eV": "The film's conduction edge less the substrate's.", "work_of_separation_J_per_m2": "The energy to part the interface into two relaxed slabs, with the film still strained.", "shortest_distance_across_A": "The shortest distance between an atom of the substrate and one of the film.", "interface_dipole_eV": "How far joining raises the film's levels against the substrate's, from where a common vacuum level puts them."}, "search": ["the learned potential PET-MAD, with D3's dispersion, relaxed 32 placings, and has a work of separation of 0.33 J/m² for this one", "TcP₃ ends, before relaxing and in one cell of its face, in P, Tc at 0.9 Å, P at 1.4 Å, P at 3.0 Å", "MgF₂ ends, before relaxing and in one cell of its face, in F, Mg₂F₂ at 1.3 Å, F at 2.6 Å"], "other_endings": [], "bonding": "shortest distance across 2.44 Å (F–P, the film's atom first); contacts within 1.17 times their covalent radii and 0.7 Å of both atoms' shortest: none", "structure": {"cell_A": [[3.106, 5.129, 0.0], [-12.422, 5.129, 0.0], [0.0, 0.0, 56.0]], "symbols": "P Tc P P P P Tc P P Tc P P P P Tc P P Tc P P P P Tc P P Tc P P P P Tc P P Tc P P P P Tc P P Tc P P P P Tc P P Tc P P P P Tc P P Tc P P P P Tc P P Tc P P P P Tc P P Tc P P P P Tc P P Tc P P P P Tc P P Tc P P P P Tc P P Tc P P P P Tc P P Tc P P P P Tc P P Tc P P P P Tc P F Mg Mg F F F F Mg Mg F F F F Mg Mg F F F F Mg Mg F F F F Mg Mg F F F F Mg Mg F F F F Mg Mg F F F F Mg Mg F F F F Mg Mg F F F F Mg Mg F F F F Mg Mg F F F F Mg Mg F F F F Mg Mg F F F F Mg Mg F F F F Mg Mg F F F F Mg Mg F F F F Mg Mg F F F F Mg Mg F F F F Mg Mg F F F F Mg Mg F F F F Mg Mg F F F F Mg Mg F F F F Mg Mg F F F F Mg Mg F F F", "substrate_atoms": 120, "positions_from_the_learned_potential_A": [[-7.0, 7.58, 6.85], [-8.55, 6.01, 7.75], [-10.1, 4.25, 8.07], [-8.54, 6.98, 9.74], [-6.99, 8.5, 10.11], [-8.54, 6.05, 11.74], [-10.09, 4.36, 12.23], [-8.54, 7.81, 13.1], [-6.99, 5.24, 14.43], [-8.54, 6.93, 15.29], [-6.99, 8.61, 15.78], [-8.54, 5.88, 17.4], [-10.09, 4.38, 17.79], [-8.54, 6.77, 19.41], [-6.99, 8.46, 19.9], [-11.65, 5.02, 20.77], [-6.99, 7.58, 22.1], [-8.54, 5.89, 22.96], [-10.09, 4.21, 23.43], [-8.54, 6.91, 25.04], [-6.98, 8.41, 25.43], [-8.55, 5.99, 27.01], [-10.1, 4.26, 27.4], [-8.48, 7.71, 28.31], [-3.89, 7.58, 6.85], [-5.44, 6.01, 7.75], [-7.0, 4.25, 8.07], [-5.44, 6.98, 9.74], [-6.99, 3.37, 10.11], [-5.43, 6.05, 11.74], [-6.99, 4.36, 12.23], [-5.43, 7.81, 13.1], [-3.88, 5.24, 14.43], [-5.43, 6.93, 15.29], [-6.99, 3.48, 15.78], [-5.43, 5.88, 17.4], [-6.99, 4.38, 17.79], [-5.43, 6.77, 19.41], [-6.99, 3.33, 19.9], [-8.54, 5.02, 20.77], [-3.88, 7.58, 22.1], [-5.43, 5.89, 22.96], [-6.99, 4.21, 23.43], [-5.44, 6.86, 25.12], [-7.0, 3.27, 25.42], [-5.48, 6.02, 27.2], [-7.01, 4.22, 27.41], [-5.51, 7.83, 28.45], [-3.89, 2.45, 6.85], [-2.34, 6.01, 7.75], [-3.89, 4.25, 8.07], [-2.33, 6.98, 9.74], [-3.88, 3.37, 10.11], [-2.33, 6.05, 11.74], [-3.88, 4.36, 12.23], [-5.43, 2.68, 13.1], [-0.78, 5.24, 14.43], [-2.33, 6.93, 15.29], [-3.88, 3.48, 15.78], [-2.33, 5.88, 17.4], [-3.88, 4.38, 17.79], [-2.33, 6.77, 19.41], [-3.88, 3.33, 19.9], [-5.43, 5.02, 20.77], [-3.88, 2.45, 22.1], [-2.33, 5.89, 22.96], [-3.87, 4.21, 23.46], [-2.32, 6.92, 25.04], [-3.86, 3.28, 25.49], [-2.33, 5.91, 27.0], [-3.89, 4.22, 27.51], [-5.47, 2.68, 28.04], [-10.11, 7.58, 6.85], [-11.66, 6.01, 7.75], [2.32, 4.25, 8.07], [0.77, 1.86, 9.74], [-10.1, 8.5, 10.11], [-11.65, 6.05, 11.74], [2.33, 4.36, 12.23], [0.78, 2.68, 13.1], [-10.09, 5.24, 14.43], [0.78, 1.8, 15.29], [-10.09, 8.61, 15.78], [-11.65, 5.88, 17.4], [2.33, 4.38, 17.79], [0.78, 1.64, 19.41], [-10.09, 8.46, 19.9], [0.78, 5.02, 20.77], [-10.09, 7.58, 22.1], [-11.65, 5.89, 22.96], [2.33, 4.21, 23.44], [0.77, 1.75, 25.07], [-10.1, 8.41, 25.46], [-11.67, 5.97, 27.08], [2.34, 4.18, 27.46], [0.75, 2.65, 28.29], [-0.79, 2.45, 6.85], [0.77, 6.01, 7.75], [-0.79, 4.25, 8.07], [-2.33, 1.86, 9.74], [-0.78, 3.37, 10.11], [0.78, 6.05, 11.74], [-0.78, 4.36, 12.23], [-2.33, 2.68, 13.1], [2.33, 5.24, 14.43], [-2.33, 1.8, 15.29], [-0.78, 3.48, 15.78], [0.78, 5.88, 17.4], [-0.78, 4.38, 17.79], [-2.33, 1.64, 19.41], [-0.78, 3.33, 19.9], [-2.33, 5.02, 20.77], [-0.78, 2.45, 22.1], [0.78, 5.89, 22.96], [-0.78, 4.21, 23.43], [-2.32, 1.75, 25.13], [-0.77, 3.28, 25.43], [0.82, 6.02, 27.21], [-0.76, 4.26, 27.41], [-2.24, 2.69, 28.49], [-6.73, 6.79, 49.15], [-4.01, 4.87, 47.74], [-7.5, 5.51, 47.99], [-5.83, 4.27, 47.96], [-3.74, 2.9, 47.95], [-6.72, 6.79, 46.58], [-4.01, 4.87, 45.83], [-6.72, 6.79, 44.61], [-4.78, 3.58, 44.53], [-3.17, 2.39, 44.58], [-6.39, 4.78, 44.57], [-4.01, 4.87, 43.27], [-6.73, 6.79, 42.59], [-4.01, 4.87, 41.31], [-7.5, 5.51, 41.31], [-5.88, 4.31, 41.31], [-3.69, 2.86, 41.3], [-6.72, 6.79, 40.02], [-4.01, 4.87, 39.34], [-6.73, 6.79, 38.05], [-4.79, 3.59, 38.05], [-3.17, 2.39, 38.05], [-6.4, 4.78, 38.05], [-4.01, 4.87, 36.77], [-6.73, 6.79, 36.09], [-4.01, 4.86, 34.78], [-7.5, 5.51, 34.83], [-5.89, 4.31, 34.77], [-3.69, 2.86, 34.77], [-6.72, 6.77, 33.5], [-4.02, 4.85, 32.77], [-6.69, 6.8, 31.56], [-4.78, 3.57, 31.45], [-3.18, 2.32, 31.55], [-6.44, 4.79, 31.35], [-3.99, 4.84, 30.16], [-1.29, 2.94, 49.15], [-10.99, 6.15, 47.74], [-2.07, 1.66, 47.99], [-0.4, 0.42, 47.96], [-7.62, 9.31, 47.95], [-1.29, 2.94, 46.58], [-11.0, 6.15, 45.83], [-1.29, 2.94, 44.61], [-11.77, 4.87, 44.53], [-7.05, 8.8, 44.58], [-0.96, 0.93, 44.57], [-10.99, 6.15, 43.27], [-1.29, 2.94, 42.59], [-11.0, 6.15, 41.31], [-2.07, 1.66, 41.31], [-0.45, 0.47, 41.31], [-7.57, 9.27, 41.3], [-1.29, 2.94, 40.02], [-11.0, 6.15, 39.34], [-1.29, 2.94, 38.05], [-11.77, 4.87, 38.05], [-7.05, 8.8, 38.05], [-0.97, 0.93, 38.05], [-10.99, 6.15, 36.77], [-1.29, 2.94, 36.09], [-10.99, 6.16, 34.78], [-2.06, 1.67, 34.82], [-0.45, 0.47, 34.77], [-7.56, 9.27, 34.77], [-1.31, 2.96, 33.5], [-10.98, 6.19, 32.81], [-1.34, 2.94, 31.53], [-11.76, 4.91, 31.5], [-7.02, 8.75, 31.45], [-1.0, 1.0, 31.48], [-10.81, 6.01, 30.28], [-8.28, 4.23, 49.15], [-5.56, 2.3, 47.74], [-5.95, 8.07, 47.99], [-4.28, 6.83, 47.96], [-2.18, 5.47, 47.95], [-8.28, 4.22, 46.58], [-5.56, 2.3, 45.83], [-8.28, 4.23, 44.61], [-3.23, 6.15, 44.53], [-1.62, 4.95, 44.58], [-4.84, 7.34, 44.57], [-5.56, 2.3, 43.27], [-8.28, 4.23, 42.59], [-5.56, 2.3, 41.31], [-5.95, 8.07, 41.31], [-4.33, 6.88, 41.31], [-2.13, 5.42, 41.3], [-8.28, 4.23, 40.02], [-5.56, 2.3, 39.34], [-8.28, 4.23, 38.05], [-3.23, 6.15, 38.05], [-1.61, 4.95, 38.05], [-4.85, 7.34, 38.05], [-5.56, 2.3, 36.77], [-8.28, 4.23, 36.09], [-5.56, 2.3, 34.78], [-5.95, 8.07, 34.82], [-4.34, 6.87, 34.77], [-2.14, 5.42, 34.76], [-8.27, 4.23, 33.52], [-2.47, 7.42, 32.78], [-8.29, 4.23, 31.61], [-3.24, 6.11, 31.45], [-1.57, 4.93, 31.38], [-4.84, 7.37, 31.54], [-2.41, 7.36, 30.25], [0.26, 5.51, 49.15], [-9.44, 8.72, 47.74], [-0.52, 4.23, 47.99], [1.16, 2.99, 47.96], [-9.17, 6.75, 47.95], [0.26, 5.51, 46.58], [-9.45, 8.72, 45.83], [0.26, 5.51, 44.61], [-10.22, 7.43, 44.53], [-8.6, 6.24, 44.58], [0.59, 3.5, 44.57], [-9.44, 8.71, 43.27], [0.26, 5.51, 42.59], [-9.44, 8.71, 41.31], [-0.52, 4.23, 41.31], [1.1, 3.03, 41.31], [-9.12, 6.7, 41.3], [0.26, 5.51, 40.02], [-9.44, 8.71, 39.34], [0.26, 5.51, 38.05], [-10.22, 7.43, 38.05], [-8.6, 6.24, 38.05], [0.58, 3.5, 38.05], [-9.44, 8.71, 36.77], [0.26, 5.51, 36.09], [-9.44, 8.71, 34.78], [-0.52, 4.22, 34.83], [1.1, 3.03, 34.78], [-9.11, 6.71, 34.79], [0.26, 5.5, 33.54], [-9.42, 8.7, 32.79], [0.29, 5.48, 31.64], [-10.21, 7.46, 31.4], [-8.52, 6.22, 31.45], [0.51, 3.5, 31.49], [-9.69, 8.99, 30.3]], "relaxed_positions_A": [[-7.0, 7.58, 6.85], [-8.55, 6.01, 7.75], [-10.1, 4.25, 8.07], [-8.54, 6.98, 9.74], [-6.99, 8.5, 10.11], [-8.54, 6.05, 11.74], [-10.09, 4.36, 12.23], [-8.54, 7.81, 13.1], [-6.99, 5.24, 14.43], [-8.54, 6.93, 15.29], [-6.99, 8.61, 15.78], [-8.54, 5.88, 17.4], [-10.09, 4.38, 17.79], [-8.54, 6.77, 19.41], [-6.99, 8.46, 19.9], [-11.65, 5.02, 20.77], [-6.99, 7.58, 22.1], [-8.54, 5.89, 22.96], [-10.09, 4.21, 23.45], [-8.54, 6.92, 25.05], [-6.99, 8.44, 25.46], [-8.53, 6.02, 27.04], [-10.1, 4.31, 27.44], [-8.48, 7.73, 28.39], [-3.89, 7.58, 6.85], [-5.44, 6.01, 7.75], [-7.0, 4.25, 8.07], [-5.44, 6.98, 9.74], [-6.99, 3.37, 10.11], [-5.43, 6.05, 11.74], [-6.99, 4.36, 12.23], [-5.43, 7.81, 13.1], [-3.88, 5.24, 14.43], [-5.43, 6.93, 15.29], [-6.99, 3.48, 15.78], [-5.43, 5.88, 17.4], [-6.99, 4.38, 17.79], [-5.43, 6.77, 19.41], [-6.99, 3.33, 19.9], [-8.54, 5.02, 20.77], [-3.88, 7.58, 22.1], [-5.43, 5.89, 22.96], [-6.99, 4.21, 23.43], [-5.44, 6.92, 25.08], [-6.99, 3.31, 25.43], [-5.44, 6.05, 27.13], [-6.98, 4.29, 27.41], [-5.46, 7.87, 28.44], [-3.89, 2.45, 6.85], [-2.34, 6.01, 7.75], [-3.89, 4.25, 8.07], [-2.33, 6.98, 9.74], [-3.88, 3.37, 10.11], [-2.33, 6.05, 11.74], [-3.88, 4.36, 12.23], [-5.43, 2.68, 13.1], [-0.78, 5.24, 14.43], [-2.33, 6.93, 15.29], [-3.88, 3.48, 15.78], [-2.33, 5.88, 17.4], [-3.88, 4.38, 17.79], [-2.33, 6.77, 19.41], [-3.88, 3.33, 19.9], [-5.43, 5.02, 20.77], [-3.88, 2.45, 22.1], [-2.33, 5.89, 22.96], [-3.88, 4.21, 23.45], [-2.33, 6.92, 25.04], [-3.88, 3.31, 25.46], [-2.34, 6.01, 27.03], [-3.88, 4.3, 27.46], [-5.46, 2.71, 28.22], [-10.11, 7.58, 6.85], [-11.66, 6.01, 7.75], [2.32, 4.25, 8.07], [0.77, 1.86, 9.74], [-10.1, 8.5, 10.11], [-11.65, 6.05, 11.74], [2.33, 4.36, 12.23], [0.78, 2.68, 13.1], [-10.09, 5.24, 14.43], [0.78, 1.8, 15.29], [-10.09, 8.61, 15.78], [-11.65, 5.88, 17.4], [2.33, 4.38, 17.79], [0.78, 1.64, 19.41], [-10.09, 8.46, 19.9], [0.78, 5.02, 20.77], [-10.09, 7.58, 22.1], [-11.65, 5.89, 22.96], [2.33, 4.21, 23.45], [0.77, 1.77, 25.08], [-10.1, 8.43, 25.47], [-11.68, 6.02, 27.12], [2.33, 4.24, 27.49], [0.72, 2.7, 28.4], [-0.79, 2.45, 6.85], [0.77, 6.01, 7.75], [-0.79, 4.25, 8.07], [-2.33, 1.86, 9.74], [-0.78, 3.37, 10.11], [0.78, 6.05, 11.74], [-0.78, 4.36, 12.23], [-2.33, 2.68, 13.1], [2.33, 5.24, 14.43], [-2.33, 1.8, 15.29], [-0.78, 3.48, 15.78], [0.78, 5.88, 17.4], [-0.78, 4.38, 17.79], [-2.33, 1.64, 19.41], [-0.78, 3.33, 19.9], [-2.33, 5.02, 20.77], [-0.78, 2.45, 22.1], [0.78, 5.89, 22.96], [-0.77, 4.21, 23.44], [-2.32, 1.78, 25.08], [-0.77, 3.31, 25.45], [0.81, 6.03, 27.12], [-0.78, 4.31, 27.43], [-2.3, 2.69, 28.43], [-6.74, 6.75, 49.31], [-4.02, 4.82, 47.91], [-7.51, 5.46, 48.16], [-5.84, 4.22, 48.12], [-3.74, 2.86, 48.11], [-6.73, 6.74, 46.75], [-4.02, 4.82, 46.0], [-6.73, 6.74, 44.78], [-4.79, 3.54, 44.7], [-3.18, 2.34, 44.75], [-6.4, 4.74, 44.74], [-4.02, 4.82, 43.44], [-6.74, 6.75, 42.76], [-4.02, 4.82, 41.47], [-7.51, 5.46, 41.47], [-5.89, 4.27, 41.47], [-3.7, 2.81, 41.47], [-6.73, 6.74, 40.18], [-4.02, 4.82, 39.51], [-6.74, 6.75, 38.22], [-4.79, 3.54, 38.22], [-3.18, 2.34, 38.22], [-6.41, 4.73, 38.22], [-4.02, 4.82, 36.93], [-6.74, 6.75, 36.25], [-4.02, 4.81, 34.95], [-7.51, 5.47, 34.98], [-5.9, 4.27, 34.97], [-3.69, 2.81, 34.97], [-6.73, 6.73, 33.66], [-4.05, 4.78, 32.98], [-6.71, 6.73, 31.71], [-4.79, 3.5, 31.63], [-3.14, 2.29, 31.74], [-6.46, 4.74, 31.51], [-4.02, 4.78, 30.37], [-1.3, 2.9, 49.31], [-11.0, 6.11, 47.91], [-2.08, 1.62, 48.16], [-0.41, 0.38, 48.12], [-7.63, 9.27, 48.11], [-1.3, 2.9, 46.75], [-11.01, 6.11, 46.0], [-1.3, 2.9, 44.78], [-11.78, 4.82, 44.7], [-7.06, 8.76, 44.75], [-0.97, 0.89, 44.74], [-11.0, 6.1, 43.44], [-1.3, 2.9, 42.76], [-11.01, 6.1, 41.47], [-2.08, 1.62, 41.47], [-0.46, 0.42, 41.47], [-7.58, 9.22, 41.47], [-1.3, 2.9, 40.18], [-11.01, 6.1, 39.51], [-1.3, 2.9, 38.22], [-11.78, 4.82, 38.22], [-7.06, 8.76, 38.22], [-0.98, 0.89, 38.22], [-11.0, 6.1, 36.93], [-1.3, 2.9, 36.25], [-11.0, 6.12, 34.93], [-2.08, 1.62, 34.98], [-0.46, 0.42, 34.94], [-7.56, 9.23, 34.93], [-1.3, 2.9, 33.68], [-10.99, 6.14, 32.95], [-1.31, 2.89, 31.72], [-11.76, 4.85, 31.63], [-7.03, 8.69, 31.58], [-1.0, 0.95, 31.61], [-10.82, 5.95, 30.39], [-8.29, 4.18, 49.31], [-5.57, 2.26, 47.91], [-5.96, 8.03, 48.16], [-4.29, 6.79, 48.12], [-2.19, 5.42, 48.11], [-8.29, 4.18, 46.75], [-5.57, 2.26, 46.0], [-8.28, 4.18, 44.78], [-3.24, 6.1, 44.7], [-1.63, 4.91, 44.75], [-4.85, 7.3, 44.74], [-5.57, 2.26, 43.44], [-8.29, 4.18, 42.76], [-5.57, 2.26, 41.47], [-5.96, 8.03, 41.47], [-4.34, 6.83, 41.47], [-2.14, 5.38, 41.47], [-8.29, 4.18, 40.18], [-5.57, 2.26, 39.51], [-8.29, 4.18, 38.22], [-3.24, 6.1, 38.22], [-1.62, 4.91, 38.22], [-4.86, 7.3, 38.22], [-5.57, 2.26, 36.93], [-8.29, 4.18, 36.25], [-5.58, 2.25, 34.96], [-5.96, 8.02, 34.97], [-4.35, 6.82, 34.97], [-2.14, 5.37, 34.95], [-8.28, 4.18, 33.67], [-2.5, 7.38, 33.02], [-8.3, 4.17, 31.74], [-3.27, 6.03, 31.67], [-1.57, 4.84, 31.6], [-4.87, 7.31, 31.68], [-2.35, 7.21, 30.58], [0.25, 5.46, 49.31], [-9.45, 8.67, 47.91], [-0.52, 4.18, 48.16], [1.15, 2.94, 48.12], [-9.18, 6.7, 48.11], [0.25, 5.46, 46.75], [-9.45, 8.67, 46.0], [0.26, 5.46, 44.78], [-10.23, 7.39, 44.7], [-8.61, 6.19, 44.75], [0.58, 3.45, 44.74], [-9.45, 8.67, 43.44], [0.25, 5.46, 42.76], [-9.45, 8.67, 41.47], [-0.52, 4.18, 41.47], [1.09, 2.98, 41.47], [-9.13, 6.66, 41.47], [0.25, 5.46, 40.18], [-9.45, 8.67, 39.51], [0.25, 5.46, 38.22], [-10.23, 7.39, 38.22], [-8.61, 6.19, 38.22], [0.57, 3.45, 38.22], [-9.45, 8.67, 36.93], [0.25, 5.46, 36.25], [-9.44, 8.67, 34.92], [-0.52, 4.17, 34.98], [1.1, 2.99, 34.95], [-9.12, 6.67, 34.95], [0.26, 5.45, 33.7], [-9.42, 8.65, 32.95], [0.27, 5.45, 31.79], [-10.22, 7.4, 31.52], [-8.55, 6.16, 31.61], [0.52, 3.47, 31.65], [-9.67, 8.92, 30.44]], "largest_force_eV_per_A": 0.063}, "run_times": ["structure search with the learned potential PET-MAD and D3 (264 atoms): 585 s on 16 vCPUs (AMD EPYC).", "r²SCAN+rVV10 potentials and edges of a bulk crystal in our DFT code, 2 runs (6 to 16 atoms): 3 to 4 s each on 16 vCPUs (AMD EPYC).", "HSE06 band edges of a bulk crystal in our DFT code, 2 runs (6 to 16 atoms): 5 to 11 s each on 16 vCPUs (AMD EPYC, Intel Xeon).", "r²SCAN+rVV10 relaxation of a slab in our DFT code, 3 runs (120 to 264 atoms): 290 to 2,628 s each on 16 vCPUs (Intel Xeon).", "r²SCAN+rVV10 single point of a slab in our DFT code, 3 runs (120 to 264 atoms): 73 to 352 s each on 16 vCPUs (AMD EPYC, Intel Xeon)."]}